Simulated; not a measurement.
{"material": "R-3c IrF₃(10-14) on F-43m GaAs(110)", "family": "junctions of semiconductors and insulators", "design": {"substrate": "GaAs", "film": "IrF3", "fit": 1}, "method": "One abrupt interface between two stoichiometric slabs in vacuum, at 0 K, with the film strained to the substrate. Indices are on the axes of each space group's standard setting. Each crystal was relaxed beforehand in r²SCAN+rVV10 in VASP. The learned potential PET-MAD ranked its faces and endings, and with D3 chose the arrangement, and but for magnetic metals and some other magnets set the film's thinning and inner displacements and each slab's far face, which DFT holds as they are. r²SCAN+rVV10 in our DFT code (PAW, 480 eV, dipole correction) relaxed up to 6 Å on each side of the interface, and the same atoms of each slab alone, for up to three pairs of endings. The values are those of the pair with the highest work of separation less the cost of its two cuts, which is the potential's less what the bare slabs gain in DFT. Band edges are those of the unstrained bulk crystals in HSE06, plus any spin–orbit shift from r²SCAN in VASP, lined up by the atoms' potentials in each slab's middle, and followed to the interface along any field there.", "check_against_measurements": {"summary": "The valence offsets were compared with published measurements on 103 pairs, whatever face was measured, and the conduction offsets on 40, many of them derived from measured gaps. They were 0.91 and 0.93 eV off (root mean square). Half of the valence offsets were within 0.38 eV, but 19 missed by over 1 eV, and the worst by 3.9 eV. Sorted afterwards, those with a face that is said to be made neutral by a partly filled plane, or with a warning of a field, did no better than predicting no change, and those with a gap of over 6 eV were about 1.2 eV off. The work and the dipole are unchecked. About a fifth of the library was added after this comparison: most of its magnets, ordered alloys and semimetals, every crystal of over 24 atoms, and those with Pr, Nd or a noble gas.", "properties": {"valence offset": {"bar": "missed, with a mean error in a change of 0.92 eV, against a bar of 0.35 and 1.76 for predicting no change", "least_change_taken_as_resolved": "0.95 eV"}, "conduction offset": {"bar": "missed, with a mean error in a change of 0.70 eV, against a bar of 0.35 and 1.42 for predicting no change", "least_change_taken_as_resolved": "0.95 eV"}}}, "known_limit": "Our DFT code often warns that a k-mesh, which is shifted off Γ, lacks the crystal's symmetry. For 107 bulk crystals with that warning, the HSE06 gaps were within 0.1 eV of VASP's. Its effect on the slabs is untested.", "warnings": ["Nothing tests how far the two crystals would react in time, or whether this interface could be grown. Other faces, endings or oxygen contents can give very different values."], "caution": "Some of these results are doubtful; see the notes after them.", "substrate": {"formula": "GaAs", "space_group": "F-43m", "lattice_lengths_A": [5.65, 5.65, 5.65], "face": "(110)", "cells_in_the_ending": 1, "outer_planes_before_relaxing": "GaAs, GaAs at 2.0 Å", "on_the_relaxed_bare_face": "each element's outermost atom lies at a depth of 0.0 Å for As and 0.7 Å for Ga", "hse06_gap_eV": 1.31, "r2scan_rvv10_gap_without_spin_orbit_coupling_eV": 1.02, "spin_orbit_coupling_included": true, "bare_ionisation_energy_eV": 5.17, "bare_electron_affinity_eV": 3.86}, "film": {"formula": "IrF3", "space_group": "R-3c", "lattice_lengths_A": [4.888, 4.888, 13.604], "face": "(10-14)", "cells_in_the_ending": 1, "outer_planes_before_relaxing": "F, F at 0.9 Å, Ir₂F₂ at 1.8 Å, F₂ at 2.7 Å (the cut goes through a plane of F₂, and leaves it partly filled, with F)", "on_the_relaxed_bare_face": "each element's outermost atom lies at a depth of 0.0 Å for F and 1.5 Å for Ir", "note": "The lattice lengths are the unstrained crystal's, and the bare levels the strained film's.", "hse06_gap_eV": 3.23, "r2scan_rvv10_gap_without_spin_orbit_coupling_eV": 1.74, "spin_orbit_coupling_included": true, "bare_ionisation_energy_eV": 8.25, "bare_electron_affinity_eV": 5.02}, "fit": "2 cells of IrF₃(10-14) on 3 of GaAs(110), with [20-2-1] along [1-1-2], in 67.7 Å² and 184 atoms; the film is strained by +0.1% and −4.4% in the plane and +1.1% along its normal", "values": {"valence_offset_eV": -0.37, "conduction_offset_eV": 1.56, "work_of_separation_J_per_m2": 2.36, "shortest_distance_across_A": 1.95, "interface_dipole_eV": 2.72, "alignment": "straddling (type I), with the lower conduction edge in GaAs and the higher valence edge in GaAs"}, "standard_errors": {}, "definitions": {"valence_offset_eV": "The film's valence edge less the substrate's.", "conduction_offset_eV": "The film's conduction edge less the substrate's.", "work_of_separation_J_per_m2": "The energy to part the interface into two relaxed slabs, with the film still strained.", "shortest_distance_across_A": "The shortest distance between an atom of the substrate and one of the film.", "interface_dipole_eV": "How far joining raises the film's levels against the substrate's, from where a common vacuum level puts them."}, "search": ["the learned potential PET-MAD, with D3's dispersion, relaxed 64 placings of 3 pairs of endings, and has a work of separation of 2.14 J/m² for this one", "GaAs ends, before relaxing and in one cell of its face, in GaAs, GaAs at 2.0 Å", "IrF₃ ends, before relaxing and in one cell of its face, in F, F at 0.9 Å, Ir₂F₂ at 1.8 Å, F₂ at 2.7 Å (the cut goes through a plane of F₂, and leaves it partly filled, with F)"], "other_endings": ["in the same DFT with IrF₃ ending in F₂, Ir₂F₂ at 1.8 Å, F₂ at 2.7 Å, which ranks 0.12 J/m² behind: valence offset −0.32 eV, conduction offset +1.60 eV, dipole +2.80 eV and work of separation 2.16 J/m², with a bare ionisation energy of 8.29 eV for IrF₃ and F–Ga nearest across (its joined cell's furthest atom, of F, moved 2.47 Å; less sure, for states deep in a bare slab's gap, a rearranged joined cell and a rearranged bare slab)", "in the same DFT with IrF₃ ending in F₂, Ir₂F₂ at 0.9 Å, F₂ at 1.7 Å, F₂ at 2.7 Å, which ranks 0.31 J/m² behind: valence offset −0.77 eV, conduction offset +1.15 eV, dipole +2.18 eV and work of separation 1.91 J/m², with a bare ionisation energy of 8.12 eV for IrF₃ and F–Ga nearest across (its joined cell's furthest atom, of F, moved 0.66 Å; less sure, for a field in a slab, next to no gap in the joined cell and states deep in a bare slab's gap)"], "bonding": "shortest distance across 1.95 Å (F–Ga, the film's atom first); contacts within 1.17 times their covalent radii and 0.7 Å of both atoms' shortest: F–Ga 4.4 per nm² at 1.95–1.99 Å, F–As 1.5 per nm² at 2.02 Å, Ir–As 4.4 per nm² at 2.30–2.48 Å, Ir–Ga 1.5 per nm² at 2.34 Å", "structure": {"cell_A": [[3.995, 5.65, 0.0], [-7.99, 5.65, 0.0], [0.0, 0.0, 56.0]], "symbols": "Ga As Ga As Ga As Ga As Ga As Ga As Ga As Ga As Ga As Ga As Ga As Ga As Ga As Ga As Ga As Ga As Ga As Ga As Ga As Ga As Ga As Ga As Ga As Ga As Ga As Ga As Ga As Ga As Ga As Ga As Ga As Ga As Ga As Ga As Ga As Ga As F F Ir Ir F F F F F F Ir Ir F F F F F F Ir Ir F F F F F F Ir Ir F F F F F F Ir Ir F F F F F F Ir Ir F F F F F F Ir Ir F F F F F F Ir Ir F F F F F F Ir Ir F F F F F F Ir Ir F F F F F F Ir Ir F F F F F F Ir Ir F F F F F F Ir Ir F F F F F F Ir Ir F F F F", "substrate_atoms": 72, "positions_from_the_learned_potential_A": [[-2.0, 8.07, 7.55], [-4.0, 6.88, 6.88], [-4.0, 5.66, 9.04], [-6.0, 4.25, 9.14], [-2.0, 8.46, 11.13], [-4.0, 7.04, 11.1], [-3.99, 5.65, 13.12], [-5.99, 4.24, 13.12], [-2.0, 8.47, 15.11], [-3.99, 7.06, 15.11], [-3.99, 5.65, 17.11], [-5.99, 4.24, 17.11], [-2.0, 8.47, 19.11], [-3.99, 7.06, 19.11], [-3.99, 5.65, 21.11], [-5.99, 4.24, 21.11], [-2.0, 8.47, 23.1], [-3.99, 7.06, 23.1], [-3.96, 5.58, 25.0], [-5.96, 4.22, 25.16], [-1.88, 8.45, 27.23], [-3.92, 7.17, 26.8], [-4.07, 6.04, 28.84], [-5.94, 4.47, 29.07], [-6.0, 8.07, 7.55], [-0.01, 1.23, 6.88], [-0.0, 0.01, 9.04], [1.99, 4.25, 9.14], [-5.99, 8.46, 11.13], [-0.0, 1.39, 11.1], [-7.99, 5.65, 13.12], [2.0, 4.24, 13.12], [2.0, 2.82, 15.11], [0.0, 1.41, 15.11], [0.0, 0.0, 17.11], [2.0, 4.24, 17.11], [2.0, 2.82, 19.11], [0.0, 1.41, 19.11], [-7.99, 5.65, 21.11], [2.0, 4.24, 21.11], [2.0, 2.82, 23.1], [0.0, 1.41, 23.1], [-4.0, 11.27, 25.05], [1.96, 4.27, 25.08], [-6.0, 8.37, 26.94], [-0.1, 1.48, 26.97], [-4.01, 11.16, 28.69], [2.37, 3.67, 29.11], [-2.0, 2.42, 7.55], [-0.01, 6.88, 6.88], [-0.0, 5.66, 9.04], [-2.0, 4.25, 9.14], [-2.0, 2.81, 11.13], [-0.0, 7.04, 11.1], [0.0, 5.65, 13.12], [-2.0, 4.24, 13.12], [-2.0, 2.82, 15.11], [0.0, 7.06, 15.11], [0.0, 5.65, 17.11], [-2.0, 4.24, 17.11], [-2.0, 2.82, 19.11], [0.0, 7.06, 19.11], [0.0, 5.65, 21.11], [-2.0, 4.24, 21.11], [-2.0, 2.82, 23.1], [0.0, 7.06, 23.1], [-0.03, 5.7, 25.15], [-1.99, 4.2, 25.16], [-2.08, 2.86, 27.25], [0.03, 6.88, 27.32], [0.61, 5.24, 29.35], [-2.19, 4.56, 29.22], [-0.22, 7.52, 49.12], [-3.38, 7.75, 48.56], [-3.92, 9.29, 47.57], [-5.88, 6.44, 47.54], [-1.71, 5.62, 47.61], [-6.09, 4.44, 47.61], [-4.14, 5.94, 46.7], [-0.81, 8.02, 46.58], [-3.52, 8.34, 45.79], [-2.83, 3.72, 45.77], [-3.77, 5.24, 44.85], [-1.78, 8.07, 44.84], [-5.57, 4.4, 44.85], [-1.97, 6.1, 44.84], [-0.01, 7.74, 43.94], [-4.71, 6.77, 43.94], [-3.36, 4.46, 43.03], [-2.67, 8.21, 43.03], [-3.6, 9.76, 42.15], [-5.59, 6.93, 42.15], [-1.39, 6.07, 42.15], [-5.8, 4.96, 42.15], [-3.82, 6.56, 41.26], [-0.53, 8.47, 41.26], [-3.19, 8.95, 40.35], [-2.49, 4.23, 40.35], [-3.42, 5.77, 39.47], [-1.42, 8.59, 39.47], [-5.2, 4.91, 39.47], [-1.63, 6.62, 39.47], [0.35, 8.23, 38.58], [-4.35, 7.31, 38.58], [-3.01, 4.96, 37.67], [-2.31, 8.71, 37.67], [-3.24, 10.26, 36.79], [-5.24, 7.43, 36.79], [-1.03, 6.57, 36.79], [-5.45, 5.46, 36.79], [-3.47, 7.06, 35.9], [-4.17, 3.32, 35.9], [-2.83, 9.46, 34.98], [-2.14, 4.73, 35.0], [-3.1, 6.26, 34.09], [-1.06, 9.07, 34.09], [-4.87, 5.4, 34.09], [-1.3, 7.1, 34.04], [-3.32, 3.02, 33.16], [-4.03, 7.71, 33.08], [-2.74, 5.41, 32.36], [-1.86, 9.2, 32.25], [-2.88, 2.12, 31.42], [-0.93, 4.93, 31.11], [-0.73, 6.96, 31.17], [-5.01, 6.11, 31.14], [-3.62, 3.52, 30.21], [-3.35, 7.48, 30.01], [-4.22, 10.35, 49.12], [0.61, 4.93, 48.56], [0.07, 6.47, 47.57], [-1.88, 3.62, 47.54], [-5.71, 8.44, 47.61], [-2.09, 1.62, 47.61], [-0.15, 3.11, 46.7], [3.19, 5.2, 46.58], [0.47, 5.51, 45.79], [-6.83, 6.54, 45.77], [0.23, 2.41, 44.85], [2.22, 5.25, 44.84], [-1.58, 1.57, 44.85], [2.02, 3.27, 44.84], [-4.0, 10.56, 43.94], [-0.71, 3.95, 43.94], [0.63, 1.64, 43.03], [1.33, 5.39, 43.03], [0.4, 6.93, 42.15], [-1.59, 4.1, 42.15], [-5.38, 8.9, 42.15], [-1.81, 2.14, 42.15], [0.17, 3.74, 41.26], [3.46, 5.65, 41.26], [0.81, 6.12, 40.35], [-6.49, 7.05, 40.35], [0.58, 2.94, 39.47], [2.58, 5.77, 39.47], [-1.21, 2.09, 39.47], [2.36, 3.8, 39.47], [-3.65, 11.05, 38.58], [-0.36, 4.48, 38.58], [0.99, 2.14, 37.67], [1.68, 5.89, 37.67], [0.75, 7.43, 36.79], [-1.24, 4.6, 36.79], [-5.03, 9.4, 36.79], [-1.46, 2.63, 36.79], [0.52, 4.24, 35.9], [-0.18, 0.5, 35.9], [1.18, 6.61, 35.0], [-6.13, 7.59, 34.99], [0.94, 3.49, 34.07], [2.96, 6.27, 34.11], [-0.84, 2.6, 34.08], [2.74, 4.31, 34.12], [-7.29, 5.99, 33.16], [-0.03, 4.94, 33.05], [1.4, 2.81, 32.22], [2.0, 6.27, 32.37], [-6.72, 5.11, 31.31], [-4.9, 8.12, 31.17], [-4.53, 10.02, 31.56], [-1.07, 2.94, 31.44], [0.3, 0.91, 30.3], [1.69, 6.83, 29.75]], "relaxed_positions_A": [[-2.0, 8.07, 7.55], [-4.0, 6.88, 6.88], [-4.0, 5.66, 9.04], [-6.0, 4.25, 9.14], [-2.0, 8.46, 11.13], [-4.0, 7.04, 11.1], [-3.99, 5.65, 13.12], [-5.99, 4.24, 13.12], [-2.0, 8.47, 15.11], [-3.99, 7.06, 15.11], [-3.99, 5.65, 17.11], [-5.99, 4.24, 17.11], [-2.0, 8.47, 19.11], [-3.99, 7.06, 19.11], [-3.99, 5.65, 21.11], [-5.99, 4.24, 21.11], [-2.0, 8.47, 23.1], [-3.99, 7.06, 23.1], [-3.96, 5.58, 25.01], [-5.96, 4.21, 25.16], [-1.9, 8.44, 27.23], [-3.94, 7.17, 26.82], [-4.09, 6.04, 28.89], [-5.96, 4.46, 29.07], [-6.0, 8.07, 7.55], [-0.01, 1.23, 6.88], [-0.0, 0.01, 9.04], [1.99, 4.25, 9.14], [-5.99, 8.46, 11.13], [-0.0, 1.39, 11.1], [-7.99, 5.65, 13.12], [2.0, 4.24, 13.12], [2.0, 2.82, 15.11], [0.0, 1.41, 15.11], [0.0, 0.0, 17.11], [2.0, 4.24, 17.11], [2.0, 2.82, 19.11], [0.0, 1.41, 19.11], [-7.99, 5.65, 21.11], [2.0, 4.24, 21.11], [2.0, 2.82, 23.1], [0.0, 1.41, 23.1], [-4.0, 11.27, 25.06], [1.95, 4.27, 25.07], [-6.01, 8.38, 26.94], [-0.12, 1.49, 26.97], [-4.04, 11.15, 28.69], [2.37, 3.64, 29.11], [-2.0, 2.42, 7.55], [-0.01, 6.88, 6.88], [-0.0, 5.66, 9.04], [-2.0, 4.25, 9.14], [-2.0, 2.81, 11.13], [-0.0, 7.04, 11.1], [0.0, 5.65, 13.12], [-2.0, 4.24, 13.12], [-2.0, 2.82, 15.11], [0.0, 7.06, 15.11], [0.0, 5.65, 17.11], [-2.0, 4.24, 17.11], [-2.0, 2.82, 19.11], [0.0, 7.06, 19.11], [0.0, 5.65, 21.11], [-2.0, 4.24, 21.11], [-2.0, 2.82, 23.1], [0.0, 7.06, 23.1], [-0.03, 5.7, 25.15], [-2.0, 4.2, 25.14], [-2.12, 2.85, 27.23], [0.0, 6.85, 27.32], [0.63, 5.2, 29.4], [-2.23, 4.57, 29.24], [-0.19, 7.56, 49.09], [-3.35, 7.79, 48.53], [-3.89, 9.33, 47.54], [-5.84, 6.48, 47.51], [-1.68, 5.66, 47.58], [-6.05, 4.48, 47.58], [-4.11, 5.97, 46.68], [-0.78, 8.06, 46.55], [-3.49, 8.37, 45.77], [-2.8, 3.76, 45.75], [-3.73, 5.28, 44.82], [-1.74, 8.11, 44.81], [-5.54, 4.44, 44.83], [-1.94, 6.14, 44.82], [0.02, 7.78, 43.91], [-4.67, 6.81, 43.92], [-3.33, 4.5, 43.0], [-2.63, 8.25, 43.0], [-3.56, 9.8, 42.12], [-5.55, 6.97, 42.12], [-1.35, 6.11, 42.12], [-5.77, 5.0, 42.12], [-3.79, 6.6, 41.24], [-0.5, 8.51, 41.23], [-3.15, 8.99, 40.32], [-2.46, 4.27, 40.32], [-3.38, 5.81, 39.44], [-1.38, 8.63, 39.44], [-5.17, 4.95, 39.44], [-1.6, 6.66, 39.44], [0.38, 8.27, 38.56], [-4.32, 7.35, 38.55], [-2.97, 5.0, 37.64], [-2.28, 8.75, 37.64], [-3.21, 10.29, 36.76], [-5.2, 7.47, 36.76], [-1.0, 6.61, 36.76], [-5.42, 5.5, 36.76], [-3.44, 7.1, 35.88], [-4.14, 3.36, 35.87], [-2.8, 9.5, 34.95], [-2.11, 4.77, 34.97], [-3.09, 6.26, 34.06], [-1.05, 9.07, 34.08], [-4.87, 5.4, 34.07], [-1.28, 7.1, 34.05], [-3.3, 2.98, 33.19], [-4.07, 7.72, 33.07], [-2.77, 5.37, 32.35], [-1.87, 9.18, 32.25], [-2.88, 2.1, 31.44], [-0.95, 4.93, 31.11], [-0.75, 6.94, 31.26], [-5.01, 6.1, 31.17], [-3.63, 3.52, 30.25], [-3.32, 7.47, 30.04], [-4.18, 10.39, 49.09], [0.65, 4.97, 48.53], [0.11, 6.51, 47.54], [-1.85, 3.65, 47.51], [-5.67, 8.48, 47.58], [-2.06, 1.66, 47.58], [-0.11, 3.15, 46.68], [3.22, 5.23, 46.55], [0.51, 5.55, 45.77], [-6.79, 6.58, 45.75], [0.26, 2.45, 44.82], [2.25, 5.29, 44.81], [-1.54, 1.61, 44.83], [2.06, 3.31, 44.82], [-3.97, 10.6, 43.91], [-0.68, 3.99, 43.92], [0.67, 1.68, 43.0], [1.36, 5.43, 43.0], [0.43, 6.97, 42.12], [-1.56, 4.14, 42.12], [-5.35, 8.94, 42.12], [-1.77, 2.17, 42.12], [0.21, 3.78, 41.24], [3.5, 5.69, 41.23], [0.84, 6.16, 40.32], [-6.45, 7.09, 40.32], [0.61, 2.98, 39.44], [2.61, 5.81, 39.44], [-1.18, 2.13, 39.44], [2.4, 3.84, 39.44], [-3.61, 11.09, 38.56], [-0.32, 4.52, 38.55], [1.02, 2.18, 37.64], [1.72, 5.93, 37.64], [0.79, 7.47, 36.76], [-1.21, 4.64, 36.76], [-4.99, 9.44, 36.76], [-1.42, 2.67, 36.76], [0.56, 4.28, 35.88], [-0.14, 0.54, 35.87], [1.21, 6.63, 34.98], [-6.1, 7.63, 34.96], [0.95, 3.51, 34.05], [2.98, 6.28, 34.09], [-0.83, 2.62, 34.06], [2.76, 4.32, 34.11], [-7.26, 5.99, 33.15], [-0.06, 4.95, 33.04], [1.4, 2.82, 32.2], [2.02, 6.25, 32.35], [-6.72, 5.09, 31.31], [-4.9, 8.11, 31.18], [-4.53, 10.0, 31.58], [-1.07, 2.94, 31.42], [0.29, 0.9, 30.3], [1.69, 6.83, 29.75]], "largest_force_eV_per_A": 0.067}, "notes_on_the_results": {"warnings": ["Alone, the slab of IrF₃ has states deep in its gap, as a face that isn't fully reconstructed does. Its bare levels, the dipole and the work may therefore be far from a real surface's, and so may the line-up where the crystals hardly bond.", "The joined cell has next to no gap in r²SCAN, so the offsets depend on how the states there are filled.", "The joined cell has rearranged, moving an atom of F in IrF₃ by 2.7 Å, and another search could end elsewhere.", "Alone, the slab of IrF₃ has rearranged, moving an atom of F by 2.3 Å, much as in the joined cell. Its bare levels are that slab's, and the work is measured against it."]}, "run_times": ["structure search with the learned potential PET-MAD and D3 (184 atoms): 1,181 s on 16 vCPUs (AMD EPYC).", "r²SCAN+rVV10 potentials and edges of a bulk crystal in our DFT code, 2 runs (2 to 8 atoms): 5 to 9 s each on 16 vCPUs (AMD EPYC, Intel Xeon).", "HSE06 band edges of a bulk crystal in our DFT code, 2 runs (2 to 8 atoms): 9 to 11 s each on 16 vCPUs (AMD EPYC, Intel Xeon).", "r²SCAN+rVV10 relaxation of a slab in our DFT code, 7 runs (72 to 184 atoms): 43 to 1,041 s each on 16 vCPUs (AMD EPYC).", "r²SCAN+rVV10 single point of a slab in our DFT code, 7 runs (72 to 184 atoms): 68 to 429 s each on 16 vCPUs (AMD EPYC, Intel Xeon)."]}